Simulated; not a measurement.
{"formula": "FrAuS", "space_group": "Cmcm", "property": "Bader charges", "method": {"name": "r²SCAN+rVV10, with Bader's analysis of the density", "program": "our DFT code", "known_error": "In our tests on over 100 crystals, our DFT code's and VASP's mean charges of an element differed by 0.01 e in the median, and by about 0.3 e at most, in perchlorates, where our DFT code's match a calculation with all the electrons."}, "notes": ["A Bader charge is not an oxidation state: in a salt it's usually smaller, and in an alloy it also counts how the atoms share the space.", "Our own script averages the atoms' charges, and gives any maximum of the density on a bond between two like atoms of a non-metal or metalloid to those atoms.", "The values leave out spin–orbit coupling.", "The remaining notes are on the crystal's structure and ground state.", "Nearly all the compounds of Fr from which the hull is built are copies of like elements' compounds, so a missing competing phase is likelier than usual.", "The gap in r²SCAN+rVV10 is typically 20 to 30% too narrow, by our tests.", "With spin–orbit coupling a gap in r²SCAN+rVV10 is usually too narrow, so it needn't be nearer the real one than the gap without."], "structure": {"cell": {"a": 7.082, "b": 8.55, "c": 6.735}, "sites": [["Fr", "4c", 0, 0.375, 0.25], ["Au", "4a", 0, 0, 0], ["S", "4c", 0, 0.8133, 0.25]], "relaxed_in": "r²SCAN+rVV10", "starting_structure": "a guess, made by putting other elements into another crystal's structure, with its cell estimated from like compounds, by learned potentials and a fit to DFT's volumes"}, "values": {"mean_charges_e": {"Fr": 0.82, "Au": -0.06, "S": -0.75}, "mean_basin_volumes_Å3": {"Fr": 40.2, "Au": 31.5, "S": 30.2}}, "ground_state": {"method": "r²SCAN+rVV10", "program": "our DFT code", "energy_above_hull_meV_per_atom": 0, "magnetic_order": "none"}, "run_times": {"this_property": ["Our DFT code, r²SCAN+rVV10 single point with Bader charges (6 atoms, 192 k-points): 30 s on 4 vCPUs (Intel Xeon)."]}}